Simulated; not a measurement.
{"formula": "BaRh2(P2O7)2", "space_group": "P-1", "property": "surface energy and band edges", "of": {"face": "(1 0 0)", "terminations": ["O, with Ba at 0.38 Å and P at 1.42 Å beneath it as cut", "O, with P at 1.42 Å beneath it as cut"]}, "method": {"name": "r²SCAN on a slab", "program": "dft"}, "notes": ["The cut isn't flat, but goes round some atoms.", "The cut breaks 10.4 Ba–O (2.72 to 3.09 Å) and 4.2 Rh–O (2.02 Å) bonds per nm², for the two new faces together.", "The slab's two sides differ, so its energy and stress are their means, and any pair of numbers is in the order of the terminations.", "The slab is bare and stoichiometric. A learned potential (PET-OMat) chose its cut.", "The remaining notes are on the crystal's structure and ground state.", "In our tests on compounds of Rh, Ir, Pd, Pt or Au with oxygen or a halogen, the gap in r²SCAN was typically 30 to 50% narrower than HSE06's, which may itself be too wide."], "caution": "Some of these results are doubtful; see the notes after them.", "values": {"mean_surface_energy_J_per_m2": null, "ionisation_energy_eV": null, "electron_affinity_eV": null}, "structure": {"cell": {"a": 6.181, "b": 6.226, "c": 7.775, "alpha": 97.14, "beta": 101.07, "gamma": 105.72}, "sites": [["Ba", "1a", 0, 0, 0], ["Rh", "2i", 0.3714, 0.6926, 0.2244], ["P", "2i", 0.18, 0.4563, 0.8012], ["P", "2i", 0.4788, 0.2486, 0.3346], ["O", "2i", 0.0658, 0.6966, 0.28], ["O", "2i", 0.2029, 0.6387, 0.9602], ["O", "2i", 0.264, 0.5918, 0.6518], ["O", "2i", 0.3076, 0.3603, 0.2383], ["O", "2i", 0.3262, 0.2988, 0.8442], ["O", "2i", 0.4329, 0.026, 0.2063], ["O", "2i", 0.454, 0.224, 0.5195]], "relaxed_in": "r²SCAN", "starting_structure": "a guess, made by putting other elements into another crystal's structure, and relaxing or resizing it with learned potentials", "slab": {"atoms": 63, "thickness_A": 17.3, "surface_cell": {"a": 6.23, "b": 7.78, "gamma": 97.1}}}, "ground_state": {"method": "r²SCAN", "program": "dft", "energy_above_hull_meV_per_atom": 0, "magnetic_order": "none"}, "notes_on_the_results": {"notes": ["As cut, the slab has an electric field inside, from a polar cut or from charge that passes between its sides, and it wasn't relaxed. Another termination of this face needn't have one. Such a field tilts a slab's levels, and makes its energy depend on its thickness. So its figures are unreliable, and none is given as a value."], "on_the_method": {"known_error": "None applies, since it gives no value."}}, "run_times": {"this_property": ["The learned potential PET-OMat, first guess at the structure, which DFT may not use (21 atoms): 16 s on 4 vCPUs (AMD EPYC).", "The learned potential PET-OMat, screening and relaxations of candidate slabs, 5 runs: from 2.4 min (at most 128 atoms, 1 face) to 18 min (at most 128 atoms, 15 faces) on 16 vCPUs, summing to 33 min.", "r²SCAN relaxation in a fixed cell, 6 runs (cell with vacuum): from 21 s (63 atoms, 9 k-points, 6 steps) to 3.1 min (84 atoms, 12 k-points, 9 steps) on 16 vCPUs, summing to 8.4 min.", "r²SCAN single point, 15 runs: from 9 s (21 atoms, 4×4×4 k-mesh) to 3.0 min (63 atoms, 63 k-points, cell with vacuum) on 16 vCPUs, summing to 14 min.", "r²SCAN single point (42 atoms, 4 k-points, cell with vacuum): 37 s on 4 vCPUs (Intel Xeon).", "r²SCAN single point with band energies, 3 runs (cell with vacuum): from 48 s (63 atoms, 16 k-points, bands at 20 k-points) to 6.0 min (126 atoms, 12 k-points, bands at 17 k-points) on 16 vCPUs (Intel Xeon), summing to 8.6 min.", "r²SCAN single point with band energies, 2 runs (21 atoms, bands at 1 k-point): 20 s (30 k-points) and 26 s (45 k-points) on 4 vCPUs (Intel Xeon).", "HSE06 single point with band energies (21 atoms, 45 k-points, bands at 3 k-points): 26 s on 16 vCPUs (Intel Xeon).", "HSE06 single point, 3 runs (cell with vacuum): from 57 s (42 atoms, 4 k-points) to 5.2 min (84 atoms, 6 k-points) on 16 vCPUs, summing to 8.6 min.", "Together these used 20 vCPU-hours.", "These runs were for 4 cuts of its faces together."]}}